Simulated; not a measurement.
{"series": "The 180° wall on (10-10), the zigzag inversion boundary IDB*, in AlN, with B in place of Al, neutral, at (0.333, 0.667, 0) of the non-polar parent's cell", "what_changes": "the biaxial strain", "about": "These values are gathered from the members' own records, and the series may have further members that aren't given here. A pair of members is compared in the methods that have both. The methods disagree on it if two put it in opposite orders, each by more than any stated margin, and it's otherwise too close to tell if one is within that margin. Signs are counted likewise. A percentage is null where the mean size is within the margin. Agreement between methods doesn't show that they're right.", "quantities": [{"quantity": "the defect's binding energy to the wall, in eV", "methods_and_checks": ["Plane-wave PAW DFT at 0 K in the DFT code. The structures are r²SCAN+rVV10's, and the other methods are single points on those, scaled to their own lattices. No measured binding energy was found. In cells of 1.5 to 2.25 times the area, those of 54 cases in wurtzites changed on average by 7% of their mean size (one more took another form), three in PbTiO₃ by 27% and nine in HfO₂ by 23%."], "members": [{"member": "−2%", "r²SCAN+rVV10": 0.234, "r²SCAN": 0.238, "PBEsol": 0.216, "LDA": 0.215, "HSE06": 0.237}, {"member": "0%", "r²SCAN+rVV10": 0.158, "r²SCAN": 0.164, "PBEsol": 0.14, "LDA": 0.137, "HSE06": 0.161}, {"member": "+2%", "r²SCAN+rVV10": 0.091, "r²SCAN": 0.098, "PBEsol": 0.076, "LDA": 0.078, "HSE06": 0.093}, {"member": "+4%", "r²SCAN+rVV10": 0.058, "r²SCAN": 0.057, "PBEsol": 0.062, "LDA": 0.063, "HSE06": 0.061}], "agreement": {"margin": 0.02, "all methods": {"on_each_member's_sign": {"agree": 4, "disagree": 0}, "on_each_pair's_order": {"agree": 5, "disagree": 0, "too_close_to_tell": 1}}, "r²SCAN against r²SCAN+rVV10": {"on_each_member's_sign": {"agree": 4, "disagree": 0}, "on_each_pair's_order": {"agree": 6, "disagree": 0}, "mean_difference": 0.004, "mean_absolute_difference_as_percent_of_the_mean_size": 3.3, "mean_absolute_difference_in_changes_between_members_as_percent_of_their_mean_size": 4.4}, "PBEsol against r²SCAN+rVV10": {"on_each_member's_sign": {"agree": 4, "disagree": 0}, "on_each_pair's_order": {"agree": 5, "disagree": 0, "too_close_to_tell": 1}, "mean_difference": -0.0118, "mean_absolute_difference_as_percent_of_the_mean_size": 10.2, "mean_absolute_difference_in_changes_between_members_as_percent_of_their_mean_size": 11.6}, "LDA against r²SCAN+rVV10": {"on_each_member's_sign": {"agree": 4, "disagree": 0}, "on_each_pair's_order": {"agree": 5, "disagree": 0, "too_close_to_tell": 1}, "mean_difference": -0.012, "mean_absolute_difference_as_percent_of_the_mean_size": 10.7, "mean_absolute_difference_in_changes_between_members_as_percent_of_their_mean_size": 14.1}, "HSE06 against r²SCAN+rVV10": {"on_each_member's_sign": {"agree": 4, "disagree": 0}, "on_each_pair's_order": {"agree": 6, "disagree": 0}, "mean_difference": 0.00275, "mean_absolute_difference_as_percent_of_the_mean_size": 2.0, "mean_absolute_difference_in_changes_between_members_as_percent_of_their_mean_size": 0.5}}}, {"quantity": "the barrier of the step through the defect, as the mean of its two directions, less the clean wall's, in eV", "methods_and_checks": ["Plane-wave PAW DFT at 0 K in the DFT code. The structures are r²SCAN+rVV10's, and the other methods are single points on those, scaled to their own lattices. These barriers are for a periodic cell, and none has been checked against a measurement. In AlN eight defects' effects on one changed by 100% of their mean size, on average, in a cell of twice the area. The wall was held flat, so that all the rows of atoms in one plane reverse together. A wall that moves row by row meets lower barriers."], "members": [{"member": "−2%", "r²SCAN+rVV10": -0.315, "r²SCAN": -0.323, "PBEsol": -0.279, "LDA": -0.283, "HSE06": -0.306}, {"member": "0%", "r²SCAN+rVV10": -0.222, "r²SCAN": -0.231, "PBEsol": -0.191, "LDA": -0.192, "HSE06": -0.216}, {"member": "+2%", "r²SCAN+rVV10": -0.142, "r²SCAN": -0.153, "PBEsol": -0.113, "LDA": -0.112, "HSE06": -0.139}, {"member": "+4%", "note": "Band 1 didn't fully converge, and the largest force at its top is 0.02 eV/Å.", "r²SCAN+rVV10": -0.069, "r²SCAN": -0.082, "PBEsol": -0.039, "LDA": -0.036, "HSE06": -0.068}], "agreement": {"margin": 0.02, "all methods": {"on_each_member's_sign": {"agree": 4, "disagree": 0}, "on_each_pair's_order": {"agree": 6, "disagree": 0}}, "r²SCAN against r²SCAN+rVV10": {"on_each_member's_sign": {"agree": 4, "disagree": 0}, "on_each_pair's_order": {"agree": 6, "disagree": 0}, "mean_difference": -0.0103, "mean_absolute_difference_as_percent_of_the_mean_size": 5.5, "mean_absolute_difference_in_changes_between_members_as_percent_of_their_mean_size": 2.1}, "PBEsol against r²SCAN+rVV10": {"on_each_member's_sign": {"agree": 4, "disagree": 0}, "on_each_pair's_order": {"agree": 6, "disagree": 0}, "mean_difference": 0.0315, "mean_absolute_difference_as_percent_of_the_mean_size": 16.8, "mean_absolute_difference_in_changes_between_members_as_percent_of_their_mean_size": 2.7}, "LDA against r²SCAN+rVV10": {"on_each_member's_sign": {"agree": 4, "disagree": 0}, "on_each_pair's_order": {"agree": 6, "disagree": 0}, "mean_difference": 0.0313, "mean_absolute_difference_as_percent_of_the_mean_size": 16.7, "mean_absolute_difference_in_changes_between_members_as_percent_of_their_mean_size": 1.3}, "HSE06 against r²SCAN+rVV10": {"on_each_member's_sign": {"agree": 4, "disagree": 0}, "on_each_pair's_order": {"agree": 6, "disagree": 0}, "mean_difference": 0.00475, "mean_absolute_difference_as_percent_of_the_mean_size": 2.5, "mean_absolute_difference_in_changes_between_members_as_percent_of_their_mean_size": 3.3}}}, {"quantity": "the highest climb to pass the defect, in the harder direction, less the clean wall's barrier, in eV", "methods_and_checks": ["Plane-wave PAW DFT at 0 K in the DFT code. The structures are r²SCAN+rVV10's, and the other methods are single points on those, scaled to their own lattices. These barriers are for a periodic cell, and none has been checked against a measurement. In AlN eight defects' effects on one changed by 100% of their mean size, on average, in a cell of twice the area. The wall was held flat, so that all the rows of atoms in one plane reverse together. A wall that moves row by row meets lower barriers."], "members": [{"member": "−2%", "r²SCAN+rVV10": 0.234, "r²SCAN": 0.238, "PBEsol": 0.216, "LDA": 0.216, "HSE06": 0.237}, {"member": "0%", "r²SCAN+rVV10": 0.158, "r²SCAN": 0.164, "PBEsol": 0.14, "LDA": 0.137, "HSE06": 0.161}, {"member": "+2%", "r²SCAN+rVV10": 0.091, "r²SCAN": 0.098, "PBEsol": 0.076, "LDA": 0.078, "HSE06": 0.093}, {"member": "+4%", "note": "Band 1 didn't fully converge, and the largest force at its top is 0.02 eV/Å.", "r²SCAN+rVV10": 0.058, "r²SCAN": 0.057, "PBEsol": 0.062, "LDA": 0.063, "HSE06": 0.062}], "agreement": {"margin": 0.02, "all methods": {"on_each_member's_sign": {"agree": 4, "disagree": 0}, "on_each_pair's_order": {"agree": 5, "disagree": 0, "too_close_to_tell": 1}}, "r²SCAN against r²SCAN+rVV10": {"on_each_member's_sign": {"agree": 4, "disagree": 0}, "on_each_pair's_order": {"agree": 6, "disagree": 0}, "mean_difference": 0.004, "mean_absolute_difference_as_percent_of_the_mean_size": 3.3, "mean_absolute_difference_in_changes_between_members_as_percent_of_their_mean_size": 4.4}, "PBEsol against r²SCAN+rVV10": {"on_each_member's_sign": {"agree": 4, "disagree": 0}, "on_each_pair's_order": {"agree": 5, "disagree": 0, "too_close_to_tell": 1}, "mean_difference": -0.0118, "mean_absolute_difference_as_percent_of_the_mean_size": 10.2, "mean_absolute_difference_in_changes_between_members_as_percent_of_their_mean_size": 11.6}, "LDA against r²SCAN+rVV10": {"on_each_member's_sign": {"agree": 4, "disagree": 0}, "on_each_pair's_order": {"agree": 5, "disagree": 0, "too_close_to_tell": 1}, "mean_difference": -0.0118, "mean_absolute_difference_as_percent_of_the_mean_size": 10.5, "mean_absolute_difference_in_changes_between_members_as_percent_of_their_mean_size": 13.9}, "HSE06 against r²SCAN+rVV10": {"on_each_member's_sign": {"agree": 4, "disagree": 0}, "on_each_pair's_order": {"agree": 6, "disagree": 0}, "mean_difference": 0.003, "mean_absolute_difference_as_percent_of_the_mean_size": 2.2, "mean_absolute_difference_in_changes_between_members_as_percent_of_their_mean_size": 1.0}}}]}